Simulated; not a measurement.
{"subject": "Segregation of La to the Σ5 (210)[001] symmetric tilt boundary of Mo (bcc)", "series": ["Guests at the Σ5 (210)[001] symmetric tilt boundary of Mo (bcc), in which the guest changes", "La at the grain boundaries of Mo (bcc), in which the boundary changes", "La at the Σ5 (210)[001] symmetric tilt boundary of bcc metals, in which the host changes"], "method": "Plane-wave PAW r²SCAN, at a cutoff of 450 eV, with no spin–orbit coupling, zero-point energy or entropy. The periodic cell has 146 sites and one guest for every 0.89 nm² of the boundary, 7.0 Å from its images. Its size is fixed, and its second boundary, whose atoms are held, is 13.1 Å away. The learned potential PET-MAD proposed forms at the boundary from 38 starts. r²SCAN relaxed 7 of those forms, mostly the likeliest to be lowest. The perfect crystal, in a cell of 128 sites, was searched likewise. The starts had the guest both on sites and in holes, and an atom that it replaces goes to the perfect crystal. A guest beside a vacancy wasn't tried, and a large one may lie lower there. Relaxations ran to 0.015 eV/Å, looser than the program's default, on 4 k-points with a Gaussian smearing of 0.25 eV. Each energy is a single point on 24 k-points, at a smearing of 0.15 eV, with a search for lower electronic states, extrapolated to no smearing. In those the program solves a few k-points and interpolates to the rest, which isn't its default, and the search's trials take a coarser mesh. The other cells' meshes are about as dense. The other methods are such single points on r²SCAN's lowest structures, scaled to their own volume of Mo: PBEsol (300 eV, lengths × 0.9932) and RPBE (300 eV, lengths × 1.008). Neighbours are an element's atoms up to 1.25 times as far as its nearest. A segregation energy is a form's energy less that of the guest's lowest form in the perfect crystal, so a negative one means that the boundary binds it. Whether the guest would dissolve or precipitate isn't tested.", "known_errors": "In our tests on 14 cases in metals, twice the area moved the lowest segregation energy by 0.04 eV on average (6% of the mean size, and at most 0.20 eV), and the change in the work of separation by 0.05 eV on average (5% of the mean size, and at most 0.39 eV). Harder searches on other potentials found a form over 0.05 eV lower, in the bulk or at the boundary, in none of 40 random cases, and on the faces in 1 of 40.", "lab_check": "This sort missed its lab check, of segregation energies in metals. Differences between guests' enthalpies in one metal were off by 0.43 eV, or 139% of their measured size. The median of three of our higher-energy boundaries stood for a polycrystal. Ours is the lowest site's energy at 0 K, while a measurement is made hot, and averages over many sites.", "clean_boundary": {"method": "r²SCAN", "crystal": "bcc", "sigma": 5, "disorientation_deg": 36.87, "energy_J_m2": 2.16, "excess_volume_A": 0.24, "work_of_separation_J_m2": 4.6, "roomiest_hole_radius_A": 2.07, "roomiest_hole_radius_in_the_bulk_A": 1.76, "repeat_in_coincidence_cells": 4, "found_by": "A search of 8,089 trials on interatomic potentials, ranked by the learned PET-MAD, varied the grains' slide, the boundary's number of atoms and its repeat, at the crystal's composition. r²SCAN relaxed the lowest candidates, and this is the lowest of those that ended soundly, or the simplest that ties with it. Another form lies within 3% of its energy."}, "in_the_perfect_crystal": [{"form": "in place of Mo", "r²SCAN": {"site_without_the_guest": {"neighbours": "14 Mo at a mean 2.91 Å", "Voronoi_volume_A3": 15.6}, "guest_to_neighbours_A": {"Mo": [2.79, 2.79, 2.79, 2.79, 2.79, 2.79, 2.79, 2.79, 3.23, 3.23, 3.23, 3.23, 3.23, 3.23]}, "guest_Voronoi_volume_A3": 16.8, "largest_move_of_the_host_A": 0.08, "guest_Bader_charge_e": 0.42}}], "at_the_boundary": [{"form": "in place of Mo, 1.5 Å from the plane", "such_places_per_nm2": 2.25, "r²SCAN": {"site_without_the_guest": {"neighbours": "14 Mo at a mean 3.01 Å", "Voronoi_volume_A3": 17.5}, "guest_off_that_site_A": 0.4, "guest_to_neighbours_A": {"Mo": [2.76, 2.82, 2.82, 2.92, 2.93, 3.19, 3.2, 3.21, 3.23, 3.27, 3.28, 3.3]}, "guest_Voronoi_volume_A3": 20.0, "largest_move_of_the_host_A": 0.39, "guest_Bader_charge_e": 0.83, "segregation_energy_eV": -2.09}}, {"form": "in place of Mo, 1.5 Å from the plane", "such_places_per_nm2": 2.25, "r²SCAN": {"site_without_the_guest": {"neighbours": "14 Mo at a mean 3.02 Å", "Voronoi_volume_A3": 17.6}, "guest_off_that_site_A": 0.36, "guest_to_neighbours_A": {"Mo": [2.77, 2.82, 2.83, 2.91, 2.94, 3.18, 3.19, 3.22, 3.24, 3.27, 3.28, 3.31]}, "guest_Voronoi_volume_A3": 20.0, "largest_move_of_the_host_A": 0.54, "guest_Bader_charge_e": 0.83, "segregation_energy_eV": -2.09}}, {"form": "in place of Mo, 1.4 Å from the plane", "such_places_per_nm2": 2.25, "r²SCAN": {"site_without_the_guest": {"neighbours": "14 Mo at a mean 3.03 Å", "Voronoi_volume_A3": 17.8}, "guest_off_that_site_A": 0.33, "guest_to_neighbours_A": {"Mo": [2.77, 2.83, 2.83, 2.91, 2.94, 3.18, 3.2, 3.22, 3.23, 3.26, 3.28, 3.31, 3.44]}, "guest_Voronoi_volume_A3": 20.0, "largest_move_of_the_host_A": 0.85, "guest_Bader_charge_e": 0.83, "segregation_energy_eV": -2.07}}, {"form": "in place of Mo, 1.4 Å from the plane (the roomiest site)", "such_places_per_nm2": 2.25, "r²SCAN": {"site_without_the_guest": {"neighbours": "15 Mo at a mean 3.06 Å", "Voronoi_volume_A3": 18.1}, "guest_to_neighbours_A": {"Mo": [2.78, 2.83, 2.84, 2.9, 2.94, 3.17, 3.19, 3.23, 3.24, 3.26, 3.28, 3.31, 3.44]}, "guest_Voronoi_volume_A3": 20.0, "largest_move_of_the_host_A": 1.09, "guest_Bader_charge_e": 0.84, "segregation_energy_eV": -2.04}}, {"form": "in place of Mo, on the plane", "such_places_per_nm2": 2.25, "r²SCAN": {"site_without_the_guest": {"neighbours": "9 Mo at a mean 2.75 Å", "Voronoi_volume_A3": 16.4}, "guest_to_neighbours_A": {"Mo": [2.64, 2.67, 2.71, 2.74, 2.94, 2.98, 3.06, 3.07, 3.17]}, "guest_Voronoi_volume_A3": 18.8, "largest_move_of_the_host_A": 0.24, "guest_Bader_charge_e": 0.6, "segregation_energy_eV": -1.32}}, {"form": "in place of Mo, 0.3 Å from the plane", "such_places_per_nm2": 2.25, "r²SCAN": {"site_without_the_guest": {"neighbours": "9 Mo at a mean 2.73 Å", "Voronoi_volume_A3": 15.8}, "guest_off_that_site_A": 0.56, "guest_to_neighbours_A": {"Mo": [2.64, 2.65, 2.69, 2.71, 2.96, 2.98, 3.04, 3.06, 3.22]}, "guest_Voronoi_volume_A3": 18.7, "largest_move_of_the_host_A": 0.58, "guest_Bader_charge_e": 0.59, "segregation_energy_eV": -1.3}}, {"form": "in place of Mo, 2.5 Å from the plane (the tightest site)", "such_places_per_nm2": 2.25, "r²SCAN": {"site_without_the_guest": {"neighbours": "13 Mo at a mean 2.85 Å", "Voronoi_volume_A3": 15.2}, "guest_to_neighbours_A": {"Mo": [2.59, 2.62, 2.8, 2.81, 2.84, 2.85, 2.92, 2.93, 3.14, 3.19]}, "guest_Voronoi_volume_A3": 17.1, "largest_move_of_the_host_A": 0.23, "guest_Bader_charge_e": 0.46, "segregation_energy_eV": -0.05}}], "lowest_form": {"segregation_energy_eV": {"r²SCAN": -2.09, "PBEsol": -1.87, "RPBE": -1.97}, "agreement": "The methods agree on the sign. In r²SCAN, PBEsol and RPBE the boundary binds the guest. They span 0.22 eV, or 11% of the largest."}, "cohesion": {"method": "The cell is parted at the weakest cut that was found for the clean boundary (others may be as weak) by 13 Å of vacuum, with a dipole correction, and relaxed. The change in the work of separation is the guest's energy on the faces less that in its lowest form at the boundary (Rice and Wang's measure), so a positive one strengthens it and a negative one embrittles it. This is ideal brittle parting, with no plasticity, and it matters only as far as the guest gathers there. r²SCAN relaxed 5 of the potential's forms on the faces. Some places that would also draw an added Mo atom out of the perfect crystal aren't counted for an added guest.", "lab_check": "This sort passed its lab check, of the sign of a guest's effect on cohesion in metals. Most of those measurements are loose, and the size of the change is unchecked.", "with_the_guest_in_its_lowest_form_on_or_just_under_either_face": {"form": "in place of Mo, 0.8 Å beyond the outermost plane of a face", "r²SCAN": {"site_without_the_guest": {"neighbours": "7 Mo at a mean 2.77 Å"}, "guest_off_that_site_A": 0.93, "guest_to_neighbours_A": {"Mo": [3.16, 3.16, 3.22, 3.22, 3.28, 3.29, 3.3, 3.76]}, "largest_move_of_the_host_A": 0.11, "guest_Bader_charge_e": 1.15, "change_in_work_function_eV": -0.67, "segregation_energy_eV": -5.51}, "change_in_work_of_separation_eV_per_guest": {"r²SCAN": -3.42, "PBEsol": -3.23, "RPBE": -3.15}, "at_this_coverage": {"r²SCAN": {"J_m2": -0.62, "percent_of_the_clean_work": -13.4}}, "agreement": "The methods agree on the sign. In r²SCAN, PBEsol and RPBE it lowers the work of separation of the boundary. They span 0.27 eV, or 8% of the largest."}, "with_the_guest_left_where_that_cut_finds_it": {"form": "in place of Mo, in the outermost plane of a face", "r²SCAN": {"site_without_the_guest": {"neighbours": "10 Mo at a mean 2.88 Å"}, "guest_off_that_site_A": 1.19, "guest_to_neighbours_A": {"Mo": [2.93, 2.93, 2.99, 3.17, 3.17, 3.42, 3.43, 3.65, 3.65]}, "largest_move_of_the_host_A": 0.16, "guest_Bader_charge_e": 1.07, "change_in_work_function_eV": -0.15, "segregation_energy_eV": -4.05}, "change_in_work_of_separation_eV_per_guest": {"r²SCAN": -1.96, "PBEsol": -1.83, "RPBE": -1.79}, "at_this_coverage": {"r²SCAN": {"J_m2": -0.35, "percent_of_the_clean_work": -7.7}}, "agreement": "The methods agree on the sign. In r²SCAN, PBEsol and RPBE it lowers the work of this parting, which isn't the easiest. They span 0.17 eV, or 9% of the largest."}}, "structure": {"about": "The lowest form at the boundary, relaxed in r²SCAN, in Å, from the guest outwards. The boundary is normal to z.", "cell": [[12.603, 0.0, 0.0], [0.0, 7.045, 0.0], [0.0, 0.0, 26.192]], "atoms": "La 0.00 0.00 0.00; Mo -0.12 -2.66 0.73; Mo -1.63 2.30 0.13; Mo 1.61 2.31 0.13; Mo 1.62 -2.03 -1.35; Mo -1.62 -2.01 -1.40; Mo 1.62 0.84 -2.62; Mo -1.64 0.18 2.74; Mo -1.61 0.84 -2.65; Mo 1.63 0.20 2.78; Mo 0.03 2.35 2.27; Mo 3.27 0.11 -0.30; Mo -3.28 0.13 -0.33; Mo 2.40 -2.23 1.16; Mo 0.00 2.91 -1.98; Mo 0.01 -1.26 -3.35; Mo -2.68 -2.22 1.05; Mo 0.01 -1.87 3.38; Mo 3.20 2.38 2.22; Mo -3.21 2.40 2.21; Mo 3.15 2.97 -1.90; Mo -3.14 2.97 -1.93; Mo 3.18 -1.24 -3.30; Mo -3.16 -1.24 -3.32; Mo -0.01 0.89 4.88; Mo 0.01 1.55 -4.75; Mo -3.22 -1.88 3.55; Mo 3.17 -1.87 3.62; Mo -4.69 -1.96 -1.23; Mo 4.74 -1.97 -1.13; Mo -4.72 2.39 0.13; Mo 4.74 2.38 0.14; Mo -4.74 0.19 2.63; Mo 4.75 0.83 -2.52; Mo 4.73 0.21 2.67; Mo -1.59 3.06 4.21; Mo -4.74 0.84 -2.56; Mo 1.58 3.07 4.23; Mo 1.58 -3.39 -4.05; Mo -1.56 -3.39 -4.08; Mo 4.87 -2.25 1.44; Mo 1.59 -0.56 -5.44; Mo -1.57 -0.55 -5.46; Mo -5.17 -2.21 1.30; Mo 3.15 1.56 -4.68; Mo -3.14 1.56 -4.70; Mo -3.16 0.90 4.88; Mo 3.14 0.90 4.91; Mo -1.58 -1.19 5.60; Mo 1.55 -1.19 5.62; Mo 6.28 0.09 -0.24; Mo 0.01 -2.66 -6.15; Mo 4.74 -3.37 -3.98; Mo -4.72 -3.37 -4.01; Mo 4.73 3.04 4.26; Mo -4.76 3.03 4.24; Mo 6.29 2.36 2.21; Mo -0.01 -3.31 6.28; Mo 4.74 -0.54 -5.37; Mo -4.72 -0.54 -5.40; Mo -6.30 -1.23 -3.27; Mo -6.29 2.98 -1.90; Mo -1.59 1.62 6.99; Mo 1.56 1.62 7.01; Mo 1.59 2.29 -6.82; Mo 3.16 -2.65 -6.11; Mo -1.56 2.28 -6.85; Mo -3.14 -2.66 -6.14; Mo -4.74 -1.19 5.63; Mo 4.71 -1.19 5.65; Mo 6.29 -1.87 3.66; Mo 0.01 0.15 -7.56; Mo -0.01 -0.50 7.69; Mo -3.17 -3.32 6.32; Mo 3.14 -3.32 6.35; Mo -6.29 1.57 -4.68; Mo 6.29 0.91 4.92; Mo 3.16 0.16 -7.50; Mo -3.13 0.15 -7.52; Mo -3.17 -0.50 7.71; Mo 3.13 -0.50 7.74; Mo 4.74 2.30 -6.76; Mo -4.72 2.29 -6.79; Mo 4.71 1.61 7.04; Mo -4.74 1.61 7.02; Mo 1.59 -1.92 -8.26; Mo -1.56 -1.92 -8.29; Mo -1.59 -2.60 8.41; Mo 1.56 -2.60 8.43; Mo -6.29 -2.64 -6.09; Mo -0.02 2.33 9.07; Mo 0.02 2.99 -8.93; Mo 6.29 -3.33 6.37; Mo 4.74 -1.93 -8.21; Mo -4.71 -1.93 -8.23; Mo 1.64 0.87 -9.58; Mo -6.29 0.16 -7.49; Mo -1.58 0.89 -9.67; Mo 3.19 3.00 -8.88; Mo -3.17 2.33 9.09; Mo -3.15 2.99 -8.91; Mo 3.13 2.33 9.13; Mo -1.59 0.19 9.80; Mo 1.56 0.19 9.82; Mo 6.29 -0.50 7.76; Mo 4.71 -2.61 8.46; Mo -4.74 -2.61 8.44; Mo -0.01 -1.13 -10.54; Mo 4.74 0.85 -9.47; Mo -4.73 0.86 -9.50; Mo -0.02 -1.90 10.52; Mo 4.71 0.19 9.86; Mo -4.76 0.18 9.84; Mo 3.14 -1.19 -10.47; Mo -3.10 -1.17 -10.51; Mo -3.17 -1.90 10.54; Mo 3.13 -1.89 10.56; Mo -6.30 2.99 -8.86; Mo 6.28 2.32 9.15; Mo 1.62 -3.39 -10.91; Mo -1.58 -3.42 -10.93; Mo -1.58 3.01 11.17; Mo 1.54 3.02 11.19; Mo -0.02 0.87 11.77; Mo 1.11 1.24 -12.07; Mo -6.27 -1.22 -10.43; Mo -3.15 0.88 11.80; Mo 3.08 0.89 11.88; Mo 4.75 -3.35 -10.90; Mo -4.75 -3.39 -10.90; Mo -1.45 1.24 -12.23; Mo 3.61 1.24 -11.81; Mo 6.28 -1.89 10.60; Mo -4.73 3.01 11.21; Mo 4.70 3.01 11.23; Mo -3.94 1.15 -11.94; Mo -1.61 -1.22 12.74; Mo 1.59 -1.19 12.77; Mo 6.18 1.24 -11.65; Mo -0.02 -3.35 -12.99; Mo 6.29 0.90 11.97; Mo -4.78 -1.17 12.82; Mo 4.73 -1.13 12.84; Mo 3.11 -3.39 -12.98; Mo -3.13 -3.39 -12.98; Mo 6.30 -3.42 -12.95"}, "run_times": ["relaxations with the learned potential PET-MAD, which propose the guest's sites, 3 runs (128 to 146 atoms): 87 to 205 s each on 16 vCPUs (AMD EPYC, Intel Xeon).", "r²SCAN relaxation, 16 runs (128 to 146 atoms): 177 to 4,428 s each on 8 vCPUs (AMD EPYC, AMD EPYC 9755, Intel Xeon).", "r²SCAN single point, with a search for lower electronic states, in the DFT code, 9 runs (128 to 146 atoms): 340 to 1,440 s each on 16 vCPUs (AMD EPYC, Intel Xeon).", "PBEsol stresses of the perfect crystal, for its lattice, in the DFT code (1 atoms): 5 s on 16 vCPUs (AMD EPYC).", "PBEsol single point, with a search for lower electronic states, in the DFT code, 3 runs (128 to 146 atoms): 144 to 441 s each on 16 vCPUs (AMD EPYC, Intel Xeon).", "RPBE stresses of the perfect crystal, for its lattice, in the DFT code (1 atoms): 4 s on 16 vCPUs (AMD EPYC).", "RPBE single point, with a search for lower electronic states, in the DFT code, 3 runs (128 to 146 atoms): 100 to 1,280 s each on 16 vCPUs (AMD EPYC, Intel Xeon).", "r²SCAN single point, with a search for lower electronic states, in the DFT code (146 atoms): 43 s on one H200.", "PBEsol single point, with a search for lower electronic states, in the DFT code, 2 runs (146 atoms): 21 to 32 s each on one H200.", "RPBE single point, with a search for lower electronic states, in the DFT code, 2 runs (146 atoms): 25 to 26 s each on one H200.", "r²SCAN relaxation (146 atoms): 13 s on one H200.", "r²SCAN relaxation, 6 runs (146 to 147 atoms): 17 to 28 s each on one H100.", "r²SCAN single point, with a search for lower electronic states, in the DFT code, 4 runs (146 atoms): 75 to 83 s each on one H100.", "PBEsol single point, with a search for lower electronic states, in the DFT code, 2 runs (146 atoms): 30 to 32 s each on one H100.", "RPBE single point, with a search for lower electronic states, in the DFT code, 2 runs (146 atoms): 30 to 32 s each on one H100."]}